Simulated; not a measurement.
{"formula": "Bi6HfO8(PO4)2", "space_group": "C2", "property": "orbital make-up of the electronic states", "method": {"name": "r²SCAN, with Löwdin's projections of the states", "program": "our DFT code", "known_error": "In our tests on 61 crystals, our DFT code and VASP agreed within 0.05 eV on a centre and 1 point on a share nine times in ten, but another choice of orbitals often changes a share by 10 to 60% of itself, and typically moves a centre by 0.1 eV, or by 0.3 for an early metal's d and 0.7 for a metal's p."}, "notes": ["Our DFT code projects the states on free atoms' orbitals, made orthogonal by Löwdin's method, and our own script averages over energy, so counts and shares are approximate.", "A shell's centre is the mean energy of the middle 80% of its filled states, over all its element's atoms, and its marks are the means around their 10% and 90% points. Its count includes its share of the bonds, so a formally empty shell has one too.", "What a shell has below the lowest energy that is counted, as in the 2s bands of N, O and F, is left out, so its count can be short.", "Energies are from the valence-band top, and states are counted down to −12 eV, or −17 for Bi 6s. A shell may have gaps between its marks, so its centre is a mean and needn't be a level. Weight in a distant band can pull a mark far out, and the centre too.", "The shares of the highest filled and the lowest empty state are means over any states that are degenerate with them. Those within 0.3 eV can differ, since a flatter band nearby can outweigh that state.", "The rest of the states lies in shells that aren't named, such as most elements' outer s, or in no orbital, as between the atoms. Most metals' empty p shells aren't projected on, so their neighbours' counts and shares take in part of that weight.", "These states are calculated without spin–orbit coupling, which would split Bi 6p and Hf 5d.", "The remaining notes are on the crystal's structure and ground state.", "With spin–orbit coupling a gap in r²SCAN is usually too narrow, so it needn't be nearer the real one than the gap without."], "structure": {"cell": {"a": 15.581, "b": 5.458, "c": 11.429, "beta": 132.78}, "sites": [["Bi", "4c", 0.0089, 0, 0.3503], ["Bi", "4c", 0.1654, 0.4974, 0.6786], ["Bi", "4c", 0.1799, 0.5556, 0.0174], ["Hf", "2a", 0, 0.9827, 0], ["P", "4c", 0.1326, 0.4794, 0.2774], ["O", "2b", 0, 0.2493, 0.5], ["O", "2b", 0, 0.7638, 0.5], ["O", "4c", 0.0507, 0.6972, 0.166], ["O", "4c", 0.0683, 0.2427, 0.172], ["O", "4c", 0.1383, 0.4644, 0.4144], ["O", "4c", 0.1465, 0.7367, 0.8189], ["O", "4c", 0.1474, 0.2304, 0.8142], ["O", "4c", 0.1529, 0.9294, 0.058], ["O", "4c", 0.2486, 0.5017, 0.318]], "relaxed_in": "r²SCAN", "starting_structure": "a guess, made by putting other elements into another crystal's structure, and relaxing or resizing it with learned potentials"}, "values": {"filled_shells": {"Bi 6s": {"electrons_per_atom": 1.8, "centre_eV": -7.92, "lower_mark_eV": -9.9, "upper_mark_eV": -0.9}, "Bi 6p": {"electrons_per_atom": 1.3, "centre_eV": -3.3, "lower_mark_eV": -5.1, "upper_mark_eV": -1.0}, "Hf 5d": {"electrons_per_atom": 1.8, "centre_eV": -3.93, "lower_mark_eV": -7.8, "upper_mark_eV": -1.4}, "P 3p": {"electrons_per_atom": 1.1, "centre_eV": -5.06, "lower_mark_eV": -6.6, "upper_mark_eV": -2.4}, "O 2p": {"electrons_per_atom": 5.0, "centre_eV": -2.57, "lower_mark_eV": -6.1, "upper_mark_eV": -0.6}}, "shares_within_0.3_eV_of_the_valence_band_top_percent": {"O 2p": 79, "Bi 6s": 13, "Bi 6p": 5, "the rest": 2}, "shares_within_0.3_eV_of_the_conduction_band_bottom_percent": {"Bi 6p": 71, "O 2p": 9, "Bi 6s": 3, "Hf 5d": 1, "the rest": 17}, "shares_of_the_highest_filled_state_percent": {"O 2p": 78, "Bi 6s": 14, "Bi 6p": 5, "the rest": 3}, "shares_of_the_lowest_empty_state_percent": {"Bi 6p": 70, "O 2p": 6, "Hf 5d": 1, "the rest": 22}}, "ground_state": {"method": "r²SCAN", "program": "our DFT code", "energy_above_hull_meV_per_atom": 0, "magnetic_order": "none"}, "notes_on_the_results": {"notes": ["The remaining notes are on the crystal's structure and ground state.", "Without spin–orbit coupling, a wide gap in r²SCAN of an oxide of Bi is typically within about 10% of the measured edge of absorption."]}, "run_times": {"this_property": ["Our DFT code, r²SCAN single point with density of states (25 atoms, 5×5×5 k-mesh, 11×11×11 k-mesh for the density of states): 4.2 min on 16 vCPUs (AMD EPYC)."]}}